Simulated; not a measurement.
{"formula": "FrCeTe2", "space_group": "R-3m", "property": "orbital make-up of the electronic states", "method": {"name": "r²SCAN+rVV10, with Löwdin's projections of the states", "program": "our DFT code", "known_error": "In our tests on 61 crystals, our DFT code and VASP agreed within 0.05 eV on a centre and 1 point on a share nine times in ten, but another choice of orbitals often changes a share by 10 to 60% of itself, and typically moves a centre by 0.1 eV, or by 0.3 for an early metal's d and 0.7 for a metal's p."}, "notes": ["Our DFT code projects the states on free atoms' orbitals, made orthogonal by Löwdin's method, and our own script averages over energy, so counts and shares are approximate.", "A shell's centre is the mean energy of the middle 80% of its filled states, over all its element's atoms, and its marks are the means around their 10% and 90% points. Its count includes its share of the bonds, so a formally empty shell has one too.", "Energies are from the valence-band top, and states are counted down to −12 eV, or −17 for Ce 5d, Te 5s and Te 5p. A shell may have gaps between its marks, so its centre is a mean and needn't be a level. Weight in a distant band can pull a mark far out, and the centre too.", "The shares of the highest filled and the lowest empty state are means over any states that are degenerate with them. Those within 0.3 eV can differ, since a flatter band nearby can outweigh that state.", "The rest of the states lies in shells that aren't named, such as most elements' outer s, or in no orbital, as between the atoms. Most metals' empty p shells aren't projected on, so their neighbours' counts and shares take in part of that weight.", "The d shell of Ce is wide enough to take in part of the neighbours' states, so its weight in the filled states can be too high.", "These states are calculated without spin–orbit coupling, which would split Ce 4f and Te 5p.", "The remaining notes are on the crystal's structure and ground state.", "Two compounds that might be among its lowest competing phases, Fr₃Ce₁₁Te₁₈ (structure by analogy, space group C2/m, with 32 atoms in its primitive cell) and FrCe₃Te₅ (structure by analogy, space group Pnma, with 36 atoms in its primitive cell), went uncalculated, so the energy above the hull may be too low.", "Nearly all the compounds of Fr from which the hull is built are copies of like elements' compounds, so a missing competing phase is likelier than usual.", "r²SCAN leaves the 4f electron of trivalent Ce at the Fermi level, which can make an insulator a metal. A partly filled 4f shell has several states in r²SCAN, and a calculation can end in one that is up to 0.1 eV per atom above the lowest.", "r²SCAN+rVV10 can choose the wrong magnetic order, or give one to a crystal that really has none."], "caution": "The crystal's structure or ground state is in some doubt; see the notes after the results.", "structure": {"cell": {"a": 4.694, "c": 27.074}, "sites": [["Fr", "3a", 0, 0, 0], ["Ce", "3b", 0, 0, 0.5], ["Te", "6c", 0, 0, 0.2308]], "relaxed_in": "r²SCAN+rVV10", "starting_structure": "a guess, made by putting other elements into another crystal's structure, with its cell estimated from like compounds, by learned potentials and a fit to DFT's volumes"}, "values": {"filled_shells": {"Ce 5d": {"electrons_per_atom": 1.7, "centre_eV": null, "lower_mark_eV": null, "upper_mark_eV": -1.6}, "Ce 4f": {"electrons_per_atom": 1.2, "centre_eV": -0.15, "lower_mark_eV": -1.4, "upper_mark_eV": 0.0}, "Te 5s": {"electrons_per_atom": 1.7, "centre_eV": -10.49, "lower_mark_eV": -10.7, "upper_mark_eV": -9.8}, "Te 5p": {"electrons_per_atom": 4.8, "centre_eV": -1.97, "lower_mark_eV": -2.9, "upper_mark_eV": -1.2}}, "shares_within_0.3_eV_of_the_valence_band_top_percent": {"Ce 4f": 100}, "shares_within_0.3_eV_of_the_conduction_band_bottom_percent": {"Ce 4f": 90, "Ce 5d": 5, "Te 5p": 2, "the rest": 3}, "shares_of_the_highest_filled_state_percent": {"Ce 4f": 100}, "shares_of_the_lowest_empty_state_percent": {"Ce 4f": 95, "Ce 5d": 4, "the rest": 1}}, "ground_state": {"method": "r²SCAN+rVV10", "program": "our DFT code", "energy_above_hull_meV_per_atom": 0, "magnetic_order": "antiferromagnetic"}, "notes_on_the_results": {"notes": ["Part of Ce 5d lies far down, among the s bands, which pull its lower mark down to −9.0 eV, and can pull its centre too, which comes out at −2.73 eV, so neither is given as a value.", "The remaining notes are on the crystal's structure and ground state.", "Beside the open 4f shell of trivalent Ce, the gap in r²SCAN+rVV10 usually opens at the 4f levels, and one of this size was typically a third of HSE06's in our tests."]}, "run_times": {"this_property": ["Our DFT code, r²SCAN+rVV10 single point with density of states (8 atoms, 108 k-points, 1,008-point k-mesh for the density of states, spin-polarised): 92 s on 16 vCPUs (AMD EPYC)."]}}